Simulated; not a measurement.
{"formula": "EuAl2Br8", "space_group": "P2/c", "property": "effective masses", "method": {"name": "r²SCAN+rVV10 without spin–orbit coupling or phonons, as the bare bands' conductivity masses, averaged over each edge's carriers at 300 K", "program": "The DFT code and BoltzTraP2 26.3.1", "known_error": "We have no test on magnets or on bands as narrow as its holes', whose masses depend strongly on the functional, and whose real carriers often hop as small polarons."}, "notes": ["The layers lie in the bc plane.", "A carrier's mass is the harmonic mean over directions.", "The distance to the next band is the least at one k-point, among the states within 0.1 eV of the edge.", "A density-of-states mass is that of one band with both spins which would hold as many carriers.", "Spin–orbit coupling on its heavy atoms can change the masses markedly.", "The moments are held in their order, which a real crystal may have lost at 300 K. Another order, even of nearly the same energy, can halve or double a heavy mass.", "Values are capped at 50 mₑ. A heavier mass is only rough, and the interpolation's noise can make it far too light.", "r²SCAN+rVV10 puts europium's filled 4f states too high, so the holes here may be theirs where a real crystal's aren't.", "Coordinates of k are in the reciprocal axes of the conventional cell.", "The remaining notes are on the crystal's structure and ground state.", "r²SCAN can make the volume of a compound of divalent Eu 5% too small.", "r²SCAN puts europium's filled 4f states too high, so the real gap may be much wider than r²SCAN's.", "r²SCAN+rVV10 can choose the wrong magnetic order, or give one to a crystal that really has none."], "caution": "Some of these results are doubtful; see the notes after them.", "values": {"electron_mass_mₑ": 0.47, "electron_masses_by_direction_mₑ": {"at 2° from c": 0.31, "along b": 0.46, "at 2° from the normal to the bc plane": 0.99}, "electron_mass_within_layers_mₑ": 0.37, "electron_density_of_states_mass_mₑ": 0.31, "effective_density_of_conduction_states_at_300_K_per_cm3": 4.3e+18, "conduction_bottom_at": "Γ", "distance_to_the_next_conduction_band_of_its_spin_eV": 0.44, "distance_to_the_conduction_bottom_of_the_other_spin_eV": 0.14, "hole_mass_mₑ": "over 50", "hole_masses_by_direction_mₑ": {"along b": "over 50", "at 2° from c": "over 50", "at 2° from the normal to the bc plane": "over 50"}, "hole_mass_within_layers_mₑ": "over 50", "hole_density_of_states_mass_mₑ": 38, "effective_density_of_valence_states_at_300_K_per_cm3": 5.9e+21, "valence_top_at": "zone-boundary point k = (0.5, 0.5, 0)", "distance_to_the_next_valence_band_of_its_spin_eV": 0.0, "distance_to_the_valence_top_of_the_other_spin_eV": "over 3"}, "structure": {"cell": {"a": 7.584, "b": 7.328, "c": 13.067, "beta": 99.01}, "sites": [["Eu", "2e", 0, 0.1363, 0.25], ["Al", "4g", 0.186, 0.2706, 0.9356], ["Br", "4g", 0.1091, 0.1887, 0.6111], ["Br", "4g", 0.2458, 0.4479, 0.3697], ["Br", "4g", 0.266, 0.2969, 0.1133], ["Br", "4g", 0.3509, 0.0452, 0.8698]], "relaxed_in": "r²SCAN+rVV10", "starting_structure": "a guess, made by putting other elements into another crystal's structure, and relaxing or resizing it with learned potentials"}, "ground_state": {"method": "r²SCAN+rVV10", "program": "dft", "energy_above_hull_meV_per_atom": 0, "magnetic_order": "ferromagnetic", "kind_of_order_is_decided_in_this_method": false}, "notes_on_the_results": {"notes": ["Holes, whose edge lies at the zone-boundary point k = (0.5, 0.5, 0): 900 mₑ along b, 1700 at 2° from c and 4900 at 2° from the normal to the bc plane, with a harmonic mean of 1600. Within the layers the mass runs from 900 mₑ along b to 1700 along c, with a harmonic mean of 1200. Their density-of-states mass, that of one band with both spins which would hold as many carriers as all their valleys do, is 38.0 mₑ. At the edge's own wavevector, the next band of its spin lies 0.01 eV lower. Among the states within 0.1 eV of the edge, that vertical distance falls to zero. The other spin's edge lies about 3.06 eV lower.", "The gap of these bands, 1.61 eV, is well under HSE06's, 3.65, so their edges may be other states than the real ones, or have other shapes.", "The remaining notes are on the crystal's structure and ground state.", "The magnetic order is undecided, since the lowest states are too close to rank with confidence.", "The gap depends on the order: in r²SCAN+rVV10 and on the same k-points, another state, with opposed spins and no net moment, has a gap that is 0.07 eV wider."]}, "run_times": {"this_property": ["r²SCAN+rVV10 single point with band energies, 6 runs (22 atoms, 60 k-points, spin-polarised): from 27 s (bands at 129 k-points) to 2.5 min (bands at 320 k-points) on 16 vCPUs, summing to 8.9 min.", "BoltzTraP2, band interpolation and Boltzmann transport (22 atoms, 17 bands, 464 irreducible k-points): 21 s on 4 vCPUs (AMD EPYC).", "Together these used 2.4 vCPU-hours."]}}